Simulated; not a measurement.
{"formula": "Au4SiP8", "space_group": "I4_1/a", "property": "elastic stiffness", "method": {"name": "r²SCAN, from the stresses under strains of about 1% with the atoms relaxed, at 0 K", "program": "dft", "known_error": "In our tests of r²SCAN on semiconductors and insulators without moments, the bulk modulus was typically 6% from the measured one (167 crystals), and the shear modulus 4%, mostly too high (57)."}, "notes": ["The constants are the independent ones, in Voigt's notation, with x along a and y in the plane of a and b.", "The first three moduli are a polycrystal's, as Hill's means of Reuss's and Voigt's bounds, and they give the sound speeds and the Debye temperature. The hydrostatic bulk modulus is a single crystal's, in the limit of zero pressure. The minimum conductivity is Cahill's estimate of what vibrations alone would carry in the same solid fully disordered, at high temperature, and isn't the crystal's.", "An elastically stable crystal can still have unstable vibrations.", "The values leave out spin–orbit coupling."], "values": {"bulk_modulus_GPa": 78.1, "shear_modulus_GPa": 45.3, "young_modulus_GPa": 114, "poisson_ratio": 0.26, "elastically_stable": true, "elastic_constants_GPa": {"C11": 103, "C12": 48.2, "C13": 64.2, "C33": 174, "C44": 62.0, "C66": 47.4, "C16": -3.1}, "density_g_per_cm3": 7.16, "hydrostatic_bulk_modulus_GPa": 74.6, "bulk_modulus_bounds_GPa": [74.6, 81.6], "shear_modulus_bounds_GPa": [42.8, 47.9], "universal_anisotropy_index": 0.7, "bulk_over_shear_modulus": 1.72, "young_moduli_along_x_y_z_GPa": [71.7, 71.7, 120], "linear_compressibilities_along_x_y_z_per_TPa": [6.06, 6.06, 1.27], "longitudinal_sound_speed_km_per_s": 4.4, "transverse_sound_speed_km_per_s": 2.52, "mean_sound_speed_km_per_s": 2.8, "debye_temperature_K": 312, "minimum_lattice_thermal_conductivity_W_per_m_K": 0.74}, "structure": {"origin_choice": 2, "cell": {"a": 12.94, "c": 5.897}, "sites": [["Au", "16f", 0.0341, 0.0639, 0.6949], ["Si", "4a", 0, 0.25, 0.125], ["P", "16f", 0.0936, 0.1471, 0.36], ["P", "16f", 0.1599, 0.4722, 0.0938]], "relaxed_in": "r²SCAN", "starting_structure": "a guess, made by putting other elements into another crystal's structure, and relaxing or resizing it with learned potentials"}, "ground_state": {"method": "r²SCAN", "program": "dft", "energy_above_hull_meV_per_atom": 83, "magnetic_order": "none"}, "notes_on_the_results": {"notes": ["The remaining notes are on the crystal's structure and ground state.", "At its size, the gap in r²SCAN is typically 20 to 40% too narrow, by our tests, and can be under half the real one."]}, "run_times": {"this_property": ["r²SCAN relaxation in a fixed cell for the elastic constants, 5 runs (26 atoms, 160 k-points): from 21 s (4 steps) to 3.8 min (7 steps) on 16 vCPUs, summing to 12 min.", "r²SCAN single point for the elastic constants (26 atoms, 160 k-points): 23 s on 16 vCPUs (Intel Xeon).", "Together these used 3.3 vCPU-hours."]}}